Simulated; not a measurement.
{"material": "amorphous Si₅₃Sr₃₉Ti₈ oxide", "family": "silicate, aluminate and oxynitride glasses", "design": {"Al": 0, "Mg": 0, "Sr": 39, "La": 0, "Y": 0, "Sc": 0, "Ta": 0, "Ti": 8, "nitrogen": 0}, "nominal_atomic_percent": {"Si": 20.31, "Sr": 14.94, "Ti": 3.06, "O": 61.69}, "method": "One small cell of this glass, which a learned potential quenched from the melt. r²SCAN in the DFT code relaxed the atoms without spin, in a cell whose volume the potential had set, and HSE06 was run on the result. A gap lies between a cell's highest filled and lowest empty levels at Γ, so tail and defect states count. The formation energy is from the elements' crystals and O₂ and N₂ molecules, with no correction. The quench is many orders of magnitude faster than any real melt's, and the glass has no hydrogen or pores, so a deposited film may be denser or lighter. This composition may crystallise or unmix when it is really melted.", "check_against_measurements": "None of these values has been checked against measurements.", "atoms_in_the_cell": {"O": 50, "Si": 16, "Sr": 12, "Ti": 3}, "shows_crystalline_order": false, "formation_energy_ev_per_atom": -3.124, "r2scan_gap_ev": 3.698, "hse06_gap_ev": 5.043, "relaxation": {"converged": true, "steps": 9, "energy_change_ev": -0.14, "largest_force_left_ev_per_angstrom": 0.036}, "structure_from_the_learned_potential": {"cubic_cell_side_angstrom": 10.667, "positions_angstrom": {"O": [[9.509, 4.367, 3.083], [3.936, 3.035, 4.331], [10.149, 2.256, 6.359], [8.358, 2.331, 8.33], [9.888, 0.19, 7.987], [3.144, 7.059, 4.121], [9.957, 5.626, 5.363], [4.156, 2.983, 7.079], [2.886, 6.238, 1.512], [6.047, 10.283, 3.624], [8.219, 4.865, 0.922], [1.19, 5.415, 9.306], [9.869, 6.935, 1.231], [4.176, 10.028, 8.176], [8.172, 9.947, 2.061], [8.883, 2.308, 1.518], [0.751, 2.874, 9.012], [4.791, 5.301, 9.955], [2.521, 8.124, 6.944], [10.607, 10.606, 10.567], [7.631, 6.927, 5.304], [0.115, 4.041, 0.725], [0.823, 3.599, 4.661], [1.064, 5.833, 3.369], [10.301, 8.496, 9.064], [2.63, 3.645, 0.085], [5.974, 7.305, 7.53], [7.732, 9.063, 8.891], [1.565, 8.335, 2.432], [7.196, 7.283, 1.233], [0.3, 0.944, 4.182], [5.224, 6.17, 5.371], [5.646, 1.543, 10.057], [2.161, 1.754, 5.94], [4.871, 4.339, 2.198], [7.967, 0.717, 6.206], [4.65, 0.824, 5.545], [9.153, 7.112, 7.31], [9.977, 8.33, 5.031], [4.665, 8.901, 5.238], [4.859, 1.725, 2.207], [3.064, 0.514, 0.32], [1.641, 10.03, 8.55], [7.151, 4.938, 6.975], [8.434, 6.601, 9.64], [3.187, 7.892, 9.421], [6.581, 3.102, 3.739], [5.669, 9.688, 0.862], [5.624, 7.577, 3.196], [3.217, 10.381, 3.584]], "Si": [[5.102, 2.993, 3.156], [2.946, 8.999, 8.238], [0.03, 4.873, 4.092], [3.759, 2.216, 5.723], [4.673, 7.444, 4.474], [8.502, 6.502, 0.636], [6.535, 6.296, 6.434], [8.812, 7.906, 8.701], [0.104, 10.085, 9.082], [9.022, 1.356, 7.218], [2.148, 6.908, 2.83], [0.689, 2.074, 5.239], [4.596, 10.339, 4.347], [1.137, 3.983, 10.092], [9.239, 7.121, 5.666], [9.376, 3.814, 1.501]], "Sr": [[3.256, 5.947, 7.844], [5.629, 7.775, 9.902], [9.658, 4.453, 7.775], [1.332, 0.135, 1.962], [8.2, 0.649, 10.534], [2.846, 1.558, 8.788], [6.237, 9.848, 7.014], [8.184, 1.185, 3.757], [1.487, 9.235, 5.02], [7.009, 5.463, 3.235], [6.128, 3.424, 8.529], [1.148, 7.464, 0.058]], "Ti": [[6.701, 9.037, 2.239], [3.865, 4.86, 0.736], [4.769, 0.683, 0.689]]}}, "structure_relaxed_by_dft": {"cubic_cell_side_angstrom": 10.667, "positions_angstrom": {"O": [[9.547, 4.326, 3.05], [3.932, 3.069, 4.368], [10.164, 2.275, 6.393], [8.374, 2.316, 8.357], [9.916, 0.186, 7.972], [3.154, 7.074, 4.112], [9.891, 5.618, 5.317], [4.161, 2.936, 7.103], [2.863, 6.277, 1.516], [6.041, 10.284, 3.575], [8.201, 4.865, 0.926], [1.195, 5.436, 9.339], [9.896, 6.894, 1.248], [4.21, 9.995, 8.157], [8.212, 9.916, 2.117], [8.805, 2.298, 1.511], [0.832, 2.891, 8.961], [4.74, 5.315, 10.006], [2.515, 8.125, 6.92], [10.628, 10.567, 10.557], [7.612, 6.983, 5.33], [0.047, 3.984, 0.639], [0.828, 3.631, 4.707], [1.061, 5.845, 3.382], [10.319, 8.485, 9.034], [2.602, 3.653, 0.141], [5.945, 7.277, 7.549], [7.746, 9.028, 8.861], [1.527, 8.341, 2.466], [7.23, 7.304, 1.202], [0.267, 0.989, 4.181], [5.222, 6.178, 5.361], [5.465, 1.617, 10.046], [2.159, 1.737, 5.916], [4.864, 4.375, 2.225], [7.992, 0.714, 6.217], [4.659, 0.822, 5.506], [9.162, 7.063, 7.31], [9.975, 8.327, 5.048], [4.678, 8.9, 5.213], [4.868, 1.762, 2.251], [3.089, 0.453, 0.364], [1.673, 10.02, 8.551], [7.126, 4.918, 6.953], [8.482, 6.581, 9.641], [3.197, 7.874, 9.384], [6.571, 3.16, 3.78], [5.814, 9.767, 0.789], [5.637, 7.578, 3.167], [3.208, 10.379, 3.56]], "Si": [[5.095, 3.041, 3.196], [2.969, 8.981, 8.212], [0.019, 4.875, 4.076], [3.759, 2.201, 5.73], [4.69, 7.449, 4.448], [8.53, 6.495, 0.633], [6.517, 6.292, 6.433], [8.839, 7.88, 8.692], [0.133, 10.069, 9.063], [9.038, 1.353, 7.23], [2.138, 6.929, 2.849], [0.684, 2.093, 5.25], [4.588, 10.333, 4.311], [1.138, 3.985, 10.072], [9.227, 7.124, 5.671], [9.345, 3.785, 1.477]], "Sr": [[3.2, 5.962, 7.821], [5.614, 7.789, 9.897], [9.652, 4.445, 7.799], [1.323, 0.148, 1.974], [8.207, 0.572, 10.568], [2.912, 1.519, 8.843], [6.273, 9.792, 6.968], [8.138, 1.191, 3.768], [1.463, 9.272, 5.05], [7.01, 5.482, 3.211], [6.129, 3.405, 8.536], [1.15, 7.516, 0.078]], "Ti": [[6.73, 9.044, 2.207], [3.822, 4.865, 0.777], [4.767, 0.713, 0.739]]}}, "run_times": ["a learned potential's quench at 7 K/ps in LAMMPS, 4 melts to a run, 4 runs (399 to 400 atoms): 2,406 to 3,253 s each on 4 vCPUs (AMD EPYC, Intel Xeon).", "a learned potential's quench of 6 small cells in LAMMPS (78 atoms): 177 s on 4 vCPUs (AMD EPYC).", "r²SCAN relaxation, 6 runs (78 to 81 atoms): 38 to 141 s each on 16 vCPUs (AMD EPYC, Intel Xeon).", "r²SCAN single point, 6 runs (78 to 81 atoms): 6 to 16 s each on 16 vCPUs (AMD EPYC, Intel Xeon).", "HSE06 single point, 6 runs (78 to 81 atoms): 12 to 34 s each on 16 vCPUs (AMD EPYC, Intel Xeon)."]}